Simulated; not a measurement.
{"series": "The cleavage of zinc-blende CdSe", "what_changes": "the plane", "about": "These values are gathered from the members' own records, and the series may have further members that aren't given here. A pair of members is compared in the methods that have both. The methods disagree on it if two put it in opposite orders, each by more than any stated margin, and it's otherwise too close to tell if one is within that margin. Signs are counted likewise. A percentage is null where the mean size is within the margin. Agreement between methods doesn't show that they're right.", "quantities": [{"quantity": "the lowest relaxed work of separation, in J/m²", "methods_and_checks": ["The work of separation is the energy to part the crystal at a cut, per unit area, and so is the sum of the two new faces' energies. The rigid one moves the two sides apart with no atom relaxed, and the traction is its slope with the opening. r²SCAN relaxed a member in VASP 6.6.1 (a patched build), and any other functional is a single point on its structures, strained to its own lattice but for HSE06 and r²SCAN+rVV10. On the cases calculated so far, the main method missed its check against published measurements, most of them taken from abstracts or at second hand: Griffith's toughness was off by 31% (0.18 MPa√m) at the median of 37 measured planes of brittle crystals, and too low in 25, and the order was right in 92% of the pairs whose measurements differ by over 30%. The plane of lowest toughness was one that is seen to cleave most readily in 36 of 47 crystals."], "members": [{"member": "(1 1 1)", "note": "The narrow slab's relaxation reaches its held middle, whose bonds changed by up to 2.7% and whose forces reach 0.5 eV/Å. So a thicker slab may give a lower work. The narrow slab relaxed without the dipole correction, though its faces' levels differ by 4.2 eV. With it its ions would move a little, and those levels with them. The cut's two faces differ, and charge or a field can pass between them through so thin a slab. The work may then depend on its thickness. The rigid cut has no gap, as is usual for a polar cut, whose work may be much lower with a stepped cut in a larger cell than was searched.", "r2SCAN": 0.958, "PBEsol": 0.912, "r2SCAN+rVV10": 1.148, "HSE06": 0.891}, {"member": "(1 0 0)", "note": "From either of two starts, a single point for PBEsol's value kept under half the moments of the state that it repeats, so it may be another magnetic state's. The narrow slab relaxed without the dipole correction, though its faces' levels differ by 2.7 eV. With it its ions would move a little, and those levels with them. The cut's two faces differ, and charge or a field can pass between them through so thin a slab. The work may then depend on its thickness. The rigid cut has no gap, as is usual for a polar cut, whose work may be much lower with a stepped cut in a larger cell than was searched.", "r2SCAN": 0.939, "PBEsol": 0.879, "r2SCAN+rVV10": 1.131, "HSE06": 0.868}, {"member": "(1 1 0)", "r2SCAN": 0.73, "PBEsol": 0.685, "r2SCAN+rVV10": 0.936, "HSE06": 0.636}], "agreement": {"margin": 0.03, "all methods": {"on_each_member's_sign": {"agree": 3, "disagree": 0}, "on_each_pair's_order": {"agree": 2, "disagree": 0, "too_close_to_tell": 1}}, "PBEsol against r2SCAN": {"on_each_member's_sign": {"agree": 3, "disagree": 0}, "on_each_pair's_order": {"agree": 2, "disagree": 0, "too_close_to_tell": 1}, "mean_difference": -0.0503, "mean_absolute_difference_as_percent_of_the_mean_size": 5.7, "mean_absolute_difference_in_changes_between_members_as_percent_of_their_mean_size": 6.6}, "r2SCAN+rVV10 against r2SCAN": {"on_each_member's_sign": {"agree": 3, "disagree": 0}, "on_each_pair's_order": {"agree": 2, "disagree": 0, "too_close_to_tell": 1}, "mean_difference": 0.196, "mean_absolute_difference_as_percent_of_the_mean_size": 22.4, "mean_absolute_difference_in_changes_between_members_as_percent_of_their_mean_size": 7.0}, "HSE06 against r2SCAN": {"on_each_member's_sign": {"agree": 3, "disagree": 0}, "on_each_pair's_order": {"agree": 2, "disagree": 0, "too_close_to_tell": 1}, "mean_difference": -0.0773, "mean_absolute_difference_as_percent_of_the_mean_size": 8.8, "mean_absolute_difference_in_changes_between_members_as_percent_of_their_mean_size": 11.8}}}, {"quantity": "the rigid work of separation, in J/m²", "methods_and_checks": ["The work of separation is the energy to part the crystal at a cut, per unit area, and so is the sum of the two new faces' energies. The rigid one moves the two sides apart with no atom relaxed, and the traction is its slope with the opening. r²SCAN relaxed a member in VASP 6.6.1 (a patched build), and any other functional is a single point on its structures, strained to its own lattice but for HSE06 and r²SCAN+rVV10. On the cases calculated so far, the main method missed its check against published measurements, most of them taken from abstracts or at second hand: Griffith's toughness was off by 31% (0.18 MPa√m) at the median of 37 measured planes of brittle crystals, and too low in 25, and the order was right in 92% of the pairs whose measurements differ by over 30%. The plane of lowest toughness was one that is seen to cleave most readily in 36 of 47 crystals."], "members": [{"member": "(1 1 1)", "note": "The narrow slab's relaxation reaches its held middle, whose bonds changed by up to 2.7% and whose forces reach 0.5 eV/Å. So a thicker slab may give a lower work. The narrow slab relaxed without the dipole correction, though its faces' levels differ by 4.2 eV. With it its ions would move a little, and those levels with them. The cut's two faces differ, and charge or a field can pass between them through so thin a slab. The work may then depend on its thickness. The rigid cut has no gap, as is usual for a polar cut, whose work may be much lower with a stepped cut in a larger cell than was searched.", "r2SCAN": 2.03, "PBEsol": 1.867, "r2SCAN+rVV10": 2.22}, {"member": "(1 0 0)", "note": "From either of two starts, a single point for PBEsol's value kept under half the moments of the state that it repeats, so it may be another magnetic state's. The narrow slab relaxed without the dipole correction, though its faces' levels differ by 2.7 eV. With it its ions would move a little, and those levels with them. The cut's two faces differ, and charge or a field can pass between them through so thin a slab. The work may then depend on its thickness. The rigid cut has no gap, as is usual for a polar cut, whose work may be much lower with a stepped cut in a larger cell than was searched.", "r2SCAN": 2.9, "PBEsol": 2.91, "r2SCAN+rVV10": 3.17}, {"member": "(1 1 0)", "r2SCAN": 1.249, "PBEsol": 1.222, "r2SCAN+rVV10": 1.469}], "agreement": {"margin": 0.03, "all methods": {"on_each_member's_sign": {"agree": 3, "disagree": 0}, "on_each_pair's_order": {"agree": 3, "disagree": 0}}, "PBEsol against r2SCAN": {"on_each_member's_sign": {"agree": 3, "disagree": 0}, "on_each_pair's_order": {"agree": 3, "disagree": 0}, "mean_difference": -0.06, "mean_absolute_difference_as_percent_of_the_mean_size": 3.2, "mean_absolute_difference_in_changes_between_members_as_percent_of_their_mean_size": 10.5}, "r2SCAN+rVV10 against r2SCAN": {"on_each_member's_sign": {"agree": 3, "disagree": 0}, "on_each_pair's_order": {"agree": 3, "disagree": 0}, "mean_difference": 0.227, "mean_absolute_difference_as_percent_of_the_mean_size": 11.0, "mean_absolute_difference_in_changes_between_members_as_percent_of_their_mean_size": 4.8}}}, {"quantity": "the peak of the rigid traction, in GPa", "methods_and_checks": ["The work of separation is the energy to part the crystal at a cut, per unit area, and so is the sum of the two new faces' energies. The rigid one moves the two sides apart with no atom relaxed, and the traction is its slope with the opening. r²SCAN relaxed a member in VASP 6.6.1 (a patched build), and any other functional is a single point on its structures, strained to its own lattice but for HSE06 and r²SCAN+rVV10. On the cases calculated so far, the main method missed its check against published measurements, most of them taken from abstracts or at second hand: Griffith's toughness was off by 31% (0.18 MPa√m) at the median of 37 measured planes of brittle crystals, and too low in 25, and the order was right in 92% of the pairs whose measurements differ by over 30%. The plane of lowest toughness was one that is seen to cleave most readily in 36 of 47 crystals."], "members": [{"member": "(1 1 1)", "note": "The narrow slab's relaxation reaches its held middle, whose bonds changed by up to 2.7% and whose forces reach 0.5 eV/Å. So a thicker slab may give a lower work. The narrow slab relaxed without the dipole correction, though its faces' levels differ by 4.2 eV. With it its ions would move a little, and those levels with them. The cut's two faces differ, and charge or a field can pass between them through so thin a slab. The work may then depend on its thickness. The rigid cut has no gap, as is usual for a polar cut, whose work may be much lower with a stepped cut in a larger cell than was searched.", "r2SCAN": 10.5, "PBEsol": 10.2, "r2SCAN+rVV10": 11.1}, {"member": "(1 0 0)", "note": "From either of two starts, a single point for PBEsol's value kept under half the moments of the state that it repeats, so it may be another magnetic state's. The narrow slab relaxed without the dipole correction, though its faces' levels differ by 2.7 eV. With it its ions would move a little, and those levels with them. The cut's two faces differ, and charge or a field can pass between them through so thin a slab. The work may then depend on its thickness. The rigid cut has no gap, as is usual for a polar cut, whose work may be much lower with a stepped cut in a larger cell than was searched.", "r2SCAN": 16.1, "PBEsol": 15.5, "r2SCAN+rVV10": 16.6}, {"member": "(1 1 0)", "r2SCAN": 8.39, "PBEsol": 8.6, "r2SCAN+rVV10": 9.06}], "agreement": {"margin": 0.3, "all methods": {"on_each_member's_sign": {"agree": 3, "disagree": 0}, "on_each_pair's_order": {"agree": 3, "disagree": 0}}, "PBEsol against r2SCAN": {"on_each_member's_sign": {"agree": 3, "disagree": 0}, "on_each_pair's_order": {"agree": 3, "disagree": 0}, "mean_difference": -0.23, "mean_absolute_difference_as_percent_of_the_mean_size": 3.2, "mean_absolute_difference_in_changes_between_members_as_percent_of_their_mean_size": 10.5}, "r2SCAN+rVV10 against r2SCAN": {"on_each_member's_sign": {"agree": 3, "disagree": 0}, "on_each_pair's_order": {"agree": 3, "disagree": 0}, "mean_difference": 0.59, "mean_absolute_difference_as_percent_of_the_mean_size": 5.1, "mean_absolute_difference_in_changes_between_members_as_percent_of_their_mean_size": 2.2}}}, {"quantity": "Griffith's toughness at its least, in MPa√m", "methods_and_checks": ["The work of separation is the energy to part the crystal at a cut, per unit area, and so is the sum of the two new faces' energies. The rigid one moves the two sides apart with no atom relaxed, and the traction is its slope with the opening. r²SCAN relaxed a member in VASP 6.6.1 (a patched build), and any other functional is a single point on its structures, strained to its own lattice but for HSE06 and r²SCAN+rVV10. On the cases calculated so far, the main method missed its check against published measurements, most of them taken from abstracts or at second hand: Griffith's toughness was off by 31% (0.18 MPa√m) at the median of 37 measured planes of brittle crystals, and too low in 25, and the order was right in 92% of the pairs whose measurements differ by over 30%. The plane of lowest toughness was one that is seen to cleave most readily in 36 of 47 crystals."], "members": [{"member": "(1 1 1)", "note": "The narrow slab's relaxation reaches its held middle, whose bonds changed by up to 2.7% and whose forces reach 0.5 eV/Å. So a thicker slab may give a lower work. The narrow slab relaxed without the dipole correction, though its faces' levels differ by 4.2 eV. With it its ions would move a little, and those levels with them. The cut's two faces differ, and charge or a field can pass between them through so thin a slab. The work may then depend on its thickness. The rigid cut has no gap, as is usual for a polar cut, whose work may be much lower with a stepped cut in a larger cell than was searched.", "r2SCAN": 0.217}, {"member": "(1 0 0)", "note": "From either of two starts, a single point for PBEsol's value kept under half the moments of the state that it repeats, so it may be another magnetic state's. The narrow slab relaxed without the dipole correction, though its faces' levels differ by 2.7 eV. With it its ions would move a little, and those levels with them. The cut's two faces differ, and charge or a field can pass between them through so thin a slab. The work may then depend on its thickness. The rigid cut has no gap, as is usual for a polar cut, whose work may be much lower with a stepped cut in a larger cell than was searched.", "r2SCAN": 0.202}, {"member": "(1 1 0)", "r2SCAN": 0.178}]}]}